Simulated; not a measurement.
{"title": "Mo dissolved in IrAl", "series": ["Guests in IrAl, on the Al site", "Guests in IrAl, on the Ir site", "Mo in intermetallic compounds, on a host atom's site"], "method": "Plane-wave PAW DFT in our DFT code, in a neutral periodic cell of the ideal crystal, of fixed size, at 0 K, with no zero-point energy or spin–orbit coupling. The learned potential PET-OMat-S 1.0 proposed starting structures, and gives none of the values. r²SCAN relaxed them with quicker settings: a 2×2×2 k-mesh, a smearing of 0.2 eV, coarser grids, larger cores for a host's late metals, and plane waves that fade out around 390 eV. r²SCAN's energies are single points at those structures, on a 5×5×5 mesh (interpolated from a coarser one) with that cutoff at 570 eV and a search for lower electronic and magnetic states, and are extrapolated from a smearing of 0.1 eV to none. PBEsol, RPBE and optB86b-vdW gave single points on the coarse mesh, with spin only where r²SCAN has moments and with those structures stretched to each one's own lattice, and take r²SCAN's correction for the mesh.", "definitions": "A solution energy is that of putting one guest atom in the crystal, and is positive where that costs energy. The guest comes from body-centred cubic Mo. A removed host atom joins its own pure element (face-centred cubic Ir; face-centred cubic Al), so energies for different sites aren't for one equilibrium. A relaxation volume is by how much the defect would swell a free crystal, from the cell's pressure. The strain energy is roughly what that swelling would take off the solution energy, and hasn't been taken off.", "known_errors": "These solution energies haven't been checked against measurements. In tests, a final mesh 1.6 times as dense moved 9 solution energies by 0.03 eV on average (0.9% of their size, and 0.06 eV at most). Cells of twice the size moved 15 solution energies by 0.05 eV on average (1.4% of their size, and 0.19 eV at most). VASP in our DFT code's place moved 9 solution energies by 0.01 eV on average (0.3% of their size, and 0.03 eV at most).", "doubts": ["Some of these results are doubtful; see the notes after them."], "host": {"name": "IrAl", "structure": "CsCl type", "space_group": "Pm-3m (221)", "r²SCAN lattice constants, Å": [2.994, 2.994, 2.994], "r²SCAN bulk modulus, GPa": 250, "supercell": "108 sites, at least 12.7 Å from their images", "formation energy, eV per atom": {"r²SCAN": -1.04, "PBEsol": -0.93, "RPBE": -0.92, "optB86b-vdW": -0.93}, "r²SCAN mean Bader charges, e": {"Ir": -2.33, "Al": 2.33}}, "sites": {"on the Ir site": {"solution energy, eV": {"against pure Ir": {"r²SCAN": 1.22, "PBEsol": 1.1, "RPBE": 1.09, "optB86b-vdW": 1.05}}, "agreement": "r²SCAN, PBEsol, RPBE and optB86b-vdW put it from 1.05 to 1.22 eV, a spread of 14% of r²SCAN's value.", "in r²SCAN": {"guest's nearest atoms' distances, Å": {"Al": [2.56, 2.56, 2.56, 2.56, 2.56, 2.56, 2.56, 2.56], "Ir": [3.05, 3.05, 3.05, 3.05, 3.05, 3.05]}, "guest's Bader charge, e": -1.86, "guest's Bader volume, Å³": 21.3, "guest's moment, μB": 0.0, "relaxation volume, Å³": 1.5, "those distances in the perfect crystal, Å": {"Al": [2.59, 2.59, 2.59, 2.59, 2.59, 2.59, 2.59, 2.59], "Ir": [2.99, 2.99, 2.99, 2.99, 2.99, 2.99]}, "guest's distance from the site, Å": 0.0, "largest move of a host atom, Å": 0.06, "strain energy of the fixed cell, eV": 0.0, "atoms around the guest (x y z from it, Å)": "Al -1.48 -1.48 -1.48; Al -1.48 -1.48 1.48; Al 1.48 -1.48 -1.48; Al 1.48 1.48 -1.48; Al -1.48 1.48 -1.48; Al -1.48 1.48 1.48; Al 1.48 -1.48 1.48; Al 1.48 1.48 1.48; Ir 0.00 0.00 3.05; Ir 0.00 0.00 -3.05; Ir 0.00 -3.05 0.00; Ir -3.05 0.00 0.00; Ir 3.05 0.00 0.00; Ir 0.00 3.05 0.00"}}, "on the Al site": {"solution energy, eV": {"against pure Al": {"r²SCAN": 3.69, "PBEsol": 3.71, "RPBE": 3.4, "optB86b-vdW": 3.61}}, "agreement": "r²SCAN, PBEsol, RPBE and optB86b-vdW put it from 3.40 to 3.71 eV, a spread of 8% of r²SCAN's value.", "in r²SCAN": {"guest's nearest atoms' distances, Å": {"Ir": [2.65, 2.65, 2.65, 2.65, 2.65, 2.65, 2.65, 2.65], "Al": [2.98, 2.99, 2.99, 2.99, 2.99, 2.99]}, "guest's Bader charge, e": 0.9, "guest's Bader volume, Å³": 12.2, "guest's moment, μB": 1.51, "relaxation volume, Å³": 6.4, "those distances in the perfect crystal, Å": {"Ir": [2.59, 2.59, 2.59, 2.59, 2.59, 2.59, 2.59, 2.59], "Al": [2.99, 2.99, 2.99, 2.99, 2.99, 2.99]}, "guest's distance from the site, Å": 0.0, "largest move of a host atom, Å": 0.06, "strain energy of the fixed cell, eV": 0.02, "atoms around the guest (x y z from it, Å)": "Ir -1.53 -1.53 1.53; Ir 1.53 -1.53 -1.53; Ir -1.53 -1.53 -1.53; Ir 1.53 -1.53 1.53; Ir -1.53 1.53 1.53; Ir -1.53 1.53 -1.53; Ir 1.53 1.53 1.53; Ir 1.53 1.53 -1.53; Al 0.00 0.00 2.98; Al 0.00 0.00 -2.99; Al 0.00 -2.99 0.00; Al 2.99 0.00 0.00; Al -2.99 0.00 0.00; Al 0.00 2.99 0.00"}}}, "notes_on_the_results": {"doubts": ["In r²SCAN this ideal crystal would gain by forming vacancies at any chemical potentials, so a real one probably differs from it, and nothing is given for an equilibrium.", "In r²SCAN the guest and a vacancy on the Ir sites still repel by 0.40 eV when 5.19 Å apart. If that comes from the cell's size, that site's solution, binding and activation energies are off by up to as much."]}, "run_times": ["r²SCAN relaxation of the perfect supercell, in our DFT code (108 atoms): 48 s on 16 vCPUs (AMD EPYC).", "r²SCAN single points at the full cutoff, on the fine mesh with a search for lower electronic states, and on the coarse mesh, in our DFT code, 3 runs (108 atoms): 35 to 49 s each on one H100.", "single points in PBEsol, RPBE, optB86b-vdW, in our DFT code, 3 runs (108 atoms): 11 to 37 s each on one H100.", "relaxations of a reference crystal or molecule in each functional, in our DFT code, 8 runs (1 to 2 atoms): 6 to 16 s each on 8 vCPUs (AMD EPYC, Intel Xeon).", "a search for single sites' forms with the learned potential PET-OMat-S 1.0, which only proposes structures, 2 runs (108 atoms): 52 s each on 4 vCPUs (AMD EPYC).", "r²SCAN relaxations of one site, in our DFT code, 2 runs (108 atoms): 90 to 131 s each on 8 vCPUs (AMD EPYC)."]}